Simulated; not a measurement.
{"formula": "La7Ni2Te2", "space_group": "Imm2", "property": "a calculation that gave no result", "of": {"calculation": "a calculation of field gradients", "settings": {"element": "La", "spin_orbit": false}}, "method": {"name": "a calculation of field gradients, for the crystal as relaxed in r²SCAN", "program": "dft"}, "notes": ["The remaining notes are on the crystal's structure and ground state.", "r²SCAN can give a metal moments that are too large, or that the real one lacks, and can choose the wrong order."], "structure": {"cell": {"a": 4.052, "b": 16.582, "c": 10.178}, "sites": [["La", "2a", 0, 0, 0], ["La", "4d", 0, 0.131, 0.4156], ["La", "4d", 0, 0.3143, 0.607], ["La", "4d", 0, 0.3506, 0.2628], ["Ni", "4d", 0, 0.2399, 0.9283], ["Te", "2a", 0, 0, 0.6691], ["Te", "2b", 0, 0.5, 0.7588]], "relaxed_in": "r²SCAN", "starting_structure": "a guess, made by putting other elements into another crystal's structure, and relaxing or resizing it with learned potentials"}, "ground_state": {"method": "r²SCAN", "program": "dft", "energy_above_hull_meV_per_atom": 59, "magnetic_order": "ferrimagnetic", "kind_of_order_is_decided_in_this_method": false}, "notes_on_the_results": {"notes": ["The electrons settled in another state when they were calculated again."]}, "run_times": {"this_calculation": ["r²SCAN single point with electric field gradients, 3 runs (11 atoms, spin-polarised): from 5.3 min (288 k-points) to 11 min (576 k-points) on 16 vCPUs (AMD EPYC), summing to 24 min."]}}